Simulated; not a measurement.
{"series": "Ordered monolayers: R = undec-10-enyl; bare α-Al₂O₃(0001); 2.56 molecules per nm²", "what_changes": "the head", "about": "These values are gathered from the members' own records, and the series may have further members that aren't given here. A pair of members is compared in the methods that have both. The methods disagree on it if two put it in opposite orders, each by more than any stated margin, and it's otherwise too close to tell if one is within that margin. Signs are counted likewise. A percentage is null where the mean size is within the margin. Agreement between methods doesn't show that they're right.", "quantities": [{"quantity": "the energy of the equation, per molecule, in eV", "methods_and_checks": ["Plane-wave PAW DFT in VASP 6.6.1, at 0 K with no vibrations. rev-vdW-DF2 relaxed the structures, and r²SCAN+rVV10, optB88-vdW and BEEF-vdW are single points on those. These calculations missed our marks against measured monolayers, as their changes of work function are off by 69 to 87%, mostly too negative, and their energies are unchecked. A second, harder search of 55 random layers found a packing over 0.1 eV lower for 3 of them, by up to 0.3 eV (16%). It moved their changes of work function, which depend strongly on the packing, by about 0.14 eV (12%) on average, and by up to 1.6 eV."], "members": [{"member": "R–COOH → RCOO* + H*", "rev-vdW-DF2": -2.95, "r²SCAN+rVV10": -2.98, "optB88-vdW": -3.44, "BEEF-vdW": -2.82}, {"member": "R–PO(OH)₂ → RPO₃H* + H*", "note": "Protons moved as it relaxed. In each cell the molecules have given 2 to the face, where by the equation they give 1. The values are of the relaxed structure. One of the face's Al has moved by 2.0 Å under the layer, and the values include that change of the face.", "rev-vdW-DF2": -5.01, "r²SCAN+rVV10": -5.3, "optB88-vdW": -5.49, "BEEF-vdW": -4.61}, {"member": "R–SH → RS* + H*", "rev-vdW-DF2": -2.3, "r²SCAN+rVV10": -2.4, "optB88-vdW": -2.72, "BEEF-vdW": -1.9}], "agreement": {"margin": 0.1, "all methods": {"on_each_member's_sign": {"agree": 3, "disagree": 0}, "on_each_pair's_order": {"agree": 3, "disagree": 0}}, "r²SCAN+rVV10 against rev-vdW-DF2": {"on_each_member's_sign": {"agree": 3, "disagree": 0}, "on_each_pair's_order": {"agree": 3, "disagree": 0}, "mean_difference": -0.14, "mean_absolute_difference_as_percent_of_the_mean_size": 4.1, "mean_absolute_difference_in_changes_between_members_as_percent_of_their_mean_size": 9.6}, "optB88-vdW against rev-vdW-DF2": {"on_each_member's_sign": {"agree": 3, "disagree": 0}, "on_each_pair's_order": {"agree": 3, "disagree": 0}, "mean_difference": -0.463, "mean_absolute_difference_as_percent_of_the_mean_size": 13.5, "mean_absolute_difference_in_changes_between_members_as_percent_of_their_mean_size": 2.6}, "BEEF-vdW against rev-vdW-DF2": {"on_each_member's_sign": {"agree": 3, "disagree": 0}, "on_each_pair's_order": {"agree": 3, "disagree": 0}, "mean_difference": 0.31, "mean_absolute_difference_as_percent_of_the_mean_size": 9.1, "mean_absolute_difference_in_changes_between_members_as_percent_of_their_mean_size": 10.0}}}, {"quantity": "the change of work function, in eV", "methods_and_checks": ["Plane-wave PAW DFT in VASP 6.6.1, at 0 K with no vibrations. rev-vdW-DF2 relaxed the structures, and r²SCAN+rVV10, optB88-vdW and BEEF-vdW are single points on those. These calculations missed our marks against measured monolayers, as their changes of work function are off by 69 to 87%, mostly too negative, and their energies are unchecked. A second, harder search of 55 random layers found a packing over 0.1 eV lower for 3 of them, by up to 0.3 eV (16%). It moved their changes of work function, which depend strongly on the packing, by about 0.14 eV (12%) on average, and by up to 1.6 eV."], "members": [{"member": "R–COOH → RCOO* + H*", "rev-vdW-DF2": -1.07, "r²SCAN+rVV10": -1.06, "optB88-vdW": -1.07, "BEEF-vdW": -1.02}, {"member": "R–PO(OH)₂ → RPO₃H* + H*", "note": "Protons moved as it relaxed. In each cell the molecules have given 2 to the face, where by the equation they give 1. The values are of the relaxed structure. One of the face's Al has moved by 2.0 Å under the layer, and the values include that change of the face.", "rev-vdW-DF2": -0.28, "r²SCAN+rVV10": -0.2, "optB88-vdW": -0.28, "BEEF-vdW": -0.2}, {"member": "R–SH → RS* + H*", "rev-vdW-DF2": 0.7, "r²SCAN+rVV10": 0.81, "optB88-vdW": 0.71, "BEEF-vdW": 0.77}], "agreement": {"margin": 0.3, "all methods": {"on_each_member's_sign": {"agree": 2, "disagree": 0, "too_close_to_tell": 1}, "on_each_pair's_order": {"agree": 3, "disagree": 0}}, "r²SCAN+rVV10 against rev-vdW-DF2": {"on_each_member's_sign": {"agree": 2, "disagree": 0, "too_close_to_tell": 1}, "on_each_pair's_order": {"agree": 3, "disagree": 0}, "mean_difference": 0.0667, "mean_absolute_difference_as_percent_of_the_mean_size": 9.8, "mean_absolute_difference_in_changes_between_members_as_percent_of_their_mean_size": 5.6}, "optB88-vdW against rev-vdW-DF2": {"on_each_member's_sign": {"agree": 2, "disagree": 0, "too_close_to_tell": 1}, "on_each_pair's_order": {"agree": 3, "disagree": 0}, "mean_difference": 0.00333, "mean_absolute_difference_as_percent_of_the_mean_size": 0.5, "mean_absolute_difference_in_changes_between_members_as_percent_of_their_mean_size": 0.6}, "BEEF-vdW against rev-vdW-DF2": {"on_each_member's_sign": {"agree": 2, "disagree": 0, "too_close_to_tell": 1}, "on_each_pair's_order": {"agree": 3, "disagree": 0}, "mean_difference": 0.0667, "mean_absolute_difference_as_percent_of_the_mean_size": 9.8, "mean_absolute_difference_in_changes_between_members_as_percent_of_their_mean_size": 1.7}}}]}